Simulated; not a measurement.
{"formula": "FrGa3", "space_group": "I-4m2", "property": "orbital make-up of the electronic states", "method": {"name": "r²SCAN, with Löwdin's projections of the states", "program": "our DFT code", "known_error": "In our tests on 61 crystals, our DFT code and VASP agreed within 0.05 eV on a centre and 1 point on a share nine times in ten, but another choice of orbitals often changes a share by 10 to 60% of itself, and typically moves a centre by 0.1 eV, or by 0.3 for an early metal's d and 0.7 for a metal's p."}, "notes": ["Our DFT code projects the states on free atoms' orbitals, made orthogonal by Löwdin's method, and our own script averages over energy, so counts and shares are approximate.", "A shell's centre is the mean energy of the middle 80% of its filled states, over all its element's atoms, and its marks are the means around their 10% and 90% points. Its count includes its share of the bonds, so a formally empty shell has one too.", "Energies are from the valence-band top, and states are counted down to −17 eV. A shell may have gaps between its marks, so its centre is a mean and needn't be a level. Weight in a distant band can pull a mark far out, and the centre too.", "The shares of the highest filled and the lowest empty state are means over any states that are degenerate with them. Those within 0.3 eV can differ, since a flatter band nearby can outweigh that state.", "The rest of the states lies in shells that aren't named, such as most elements' outer s, or in no orbital, as between the atoms. Most metals' empty p shells aren't projected on, so their neighbours' counts and shares take in part of that weight.", "The values leave out spin–orbit coupling.", "The remaining notes are on the crystal's structure and ground state.", "Nearly all the compounds of Fr from which the hull is built are copies of like elements' compounds, so a missing competing phase is likelier than usual."], "caution": "The crystal's structure or ground state is in some doubt; see the notes after the results.", "structure": {"cell": {"a": 6.473, "c": 15.465}, "sites": [["Fr", "2a", 0, 0, 0], ["Fr", "4f", 0, 0.5, 0.1278], ["Ga", "2b", 0, 0, 0.5], ["Ga", "8i", 0.2101, 0, 0.2263], ["Ga", "8i", 0.3086, 0, 0.388]], "relaxed_in": "r²SCAN", "starting_structure": "a guess, made by putting other elements into another crystal's structure, with its cell estimated from like compounds, by learned potentials and a fit to DFT's volumes"}, "values": {"filled_shells": {"Ga 4s": {"electrons_per_atom": 1.1, "centre_eV": -5.96, "lower_mark_eV": -9.7, "upper_mark_eV": -2.7}, "Ga 4p": {"electrons_per_atom": 2.1, "centre_eV": -2.94, "lower_mark_eV": -8.4, "upper_mark_eV": -0.6}}, "shares_within_0.3_eV_of_the_valence_band_top_percent": {"Ga 4p": 86, "Ga 4s": 9, "the rest": 5}, "shares_within_0.3_eV_of_the_conduction_band_bottom_percent": {"Ga 4p": 65, "Ga 4s": 25, "the rest": 10}, "shares_of_the_highest_filled_state_percent": {"Ga 4p": 94, "Ga 4s": 3, "the rest": 4}, "shares_of_the_lowest_empty_state_percent": {"Ga 4p": 53, "Ga 4s": 39, "the rest": 8}}, "ground_state": {"method": "r²SCAN", "program": "our DFT code", "energy_above_hull_meV_per_atom": 0, "magnetic_order": "none"}, "notes_on_the_results": {"notes": ["The remaining notes are on the crystal's structure and ground state.", "In r²SCAN, a gap as narrow as this crystal's is often half the real one, or less."]}, "run_times": {"this_property": ["Our DFT code, r²SCAN single point with density of states (12 atoms, 5×5×5 k-mesh, 10×10×10 k-mesh for the density of states): 38 s on 16 vCPUs (AMD EPYC)."]}}